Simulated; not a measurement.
{"formula": "Ba2Ti7O16", "space_group": "R-3", "property": "lattice thermal conductivity", "of": {"temperature_K": 300}, "method": {"name": "harmonic phonons by finite displacements in r²SCAN", "program": "Our DFT code for the forces and phonopy 4.13 for the interpolation, with our own scripts for the force constants and sums", "known_error": "In our tests of r²SCAN, 11 of 136 crystals with a measured structure had an imaginary mode, and in 7 crystals whose lowest mode was at 20i to 73i cm⁻¹, VASP's lay within 9 cm⁻¹ of it."}, "notes": ["The remaining notes are on the crystal's structure and ground state.", "The gap in r²SCAN is typically 20 to 30% too narrow, by our tests."], "caution": "Some of these results are doubtful; see the notes after them.", "structure": {"cell": {"a": 6.168, "c": 25.366}, "sites": [["Ba", "6c", 0, 0, 0.3337], ["Ti", "3a", 0, 0, 0], ["Ti", "18f", 0.0021, 0.3681, 0.8818], ["O", "6c", 0, 0, 0.2301], ["O", "6c", 0, 0, 0.436], ["O", "18f", 0.0057, 0.2589, 0.9526], ["O", "18f", 0.0161, 0.2803, 0.138]], "relaxed_in": "r²SCAN", "starting_structure": "a guess, made by putting other elements into a known structure and scaling its cell"}, "values": {"conductivity_W_per_m_K": null}, "ground_state": {"method": "r²SCAN", "program": "our DFT code", "energy_above_hull_meV_per_atom": 146, "magnetic_order": "none"}, "notes_on_the_results": {"notes": ["No conductivity was calculated, since the Boltzmann equation needs every phonon to be real.", "There are imaginary modes at 2 of the 4 wavevectors that were calculated. The lowest calculated mode is 57i cm⁻¹ at Γ. It has 73% of its kinetic energy on Ti, 17% on O and 10% on Ba. Ti moves furthest. So the crystal would distort at 0 K, unless zero-point motion prevents it. Heat can make such a structure stable, which harmonic phonons can't show."]}, "run_times": {"this_property": ["Our DFT code, r²SCAN single point, 118 runs: from 8 s (25 atoms, 128 k-points) to 95 s (50 atoms, 64 k-points) on 16 vCPUs (AMD EPYC), summing to 1.7 h.", "Our DFT code, r²SCAN DFPT permittivity and Born charges with their ground state (25 atoms, 81 k-points, further k-points of its own for the field's response): 18 s on 16 vCPUs (AMD EPYC).", "phonopy, phonon spectrum and thermal properties from given force constants (25 atoms): 16 s on 4 vCPUs (AMD EPYC).", "phonopy, phonon density of states from given force constants (25 atoms): 8 s on 4 vCPUs (AMD EPYC).", "Together these used 28 vCPU-hours."]}}